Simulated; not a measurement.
{"subject": "Diffusion of the Sc interstitial along the coincidence interface of Al3Sc(111) with Si-terminated 3C-SiC(111)", "series": ["Interstitials diffusing along the coincidence interface of Al3Sc(111) with Si-terminated 3C-SiC(111), in which the moving element changes", "Diffusion of the Sc interstitial along interfaces of Al3Sc (L12), in which the liner or cap changes"], "method": "Plane-wave PAW r²SCAN, at a cutoff of 390 eV, with no spin–orbit coupling, zero-point energy, tunnelling or entropy. The periodic cell has 200 sites and one defect, 11.6 Å from its images. Its size is fixed, as are the atoms at its second interface, 14.0 Å away through the Al3Sc and 10.4 Å on the other side. The perfect crystal's cell has 108 sites, and meshes that are about as dense. A learned potential proposed the defect's forms and the hops between them, some of several atoms at once, from 4.5 Å into the Al3Sc, where heights are negative, to 1.0 Å beyond the interface. An optimiser of ours then relaxed on r²SCAN's forces the forms that might be lowest, and the forms and saddles of the lowest routes, aiming at 0.03 eV/Å, on 4 k-points and with a Gaussian smearing of 0.25 eV. Those runs had no spin. Hops in which atoms pass from site to site in a ring round the cell, or that take an antisite about half its width from the rest of the defect, were left out. Each relaxed hop was traced from end to end, in steps that move no atom by more than about 1 Å, so a short one may have no points but its ends and its top. No frequencies were calculated. Each energy is a single point on 20 k-points, with a search for lower electronic states, extrapolated from a smearing of 0.15 eV. There the program solves a few k-points and interpolates to the rest, and the search's trials take a coarser mesh. The other methods are such single points on r²SCAN's deciding structures, on 20 k-points, scaled to their own volume of Al3Sc: PBEsol (390 eV, lengths × 0.9961) and RPBE (390 eV, lengths × 1.0128). Lengths, charges and moments are r²SCAN's. A route is a chain of hops that carries the defect on without end, at least partly along the named direction, and its migration barrier is its highest point over that defect's lowest form. Forms with Sc on the other element's site, beside an extra atom of that, were sought too, and a barrier counts from one if it's lowest. Hops to them weren't sought systematically, though any that turned up count, and that atom wasn't followed away. The clean interface has the crystal's composition, and a strongly bound defect may mean that a real one doesn't. Each migration barrier counts from the lowest state in its own cell, so where the interface binds the mover it can have a higher one than the crystal and still carry more.", "known_errors": "In random cases without a gap, a second search, twice as hard and on another potential, changed the easiest direction's value by 0.03 eV on average (2% of the mean value), and by over 0.1 eV in 4 of 32, and the other direction's by 0.02 eV on average (1% of the mean value), and by over 0.1 eV in 3 of 32. In tests, mostly of metals' grain boundaries, a new search in a cell of about twice the area changed the easiest direction's value by 0.15 eV on average (8% of the mean value), and by over 0.1 eV in 7 of 12, and the other direction's by 0.13 eV on average (6% of the mean value), and by over 0.1 eV in 3 of 11. One ordered boundary or interface at 0 K isn't a real one, which is more disordered and has many routes.", "lab_check": "This sort missed its lab check, of activation energies along wires' interfaces. Differences between liners or caps were off by 0.39 eV, or 128% of their measured size. Real liners and caps are often amorphous, and ours are crystals.", "clean_interface": {"method": "r²SCAN", "surface_cells_of_wire_and_partner": [4, 13], "angle_between_their_shortest_lattice_vectors_deg": 13.9, "wire_strain_percent": 0, "partner_principal_strains_percent": [4.1, 4.1], "wire_thickness_A": 14.0, "partner_thickness_A": 10.4, "wire_atoms_in_a_full_layer": 16, "wire_atoms_added_at_the_interface": 0, "wires_outer_layers": [{"atoms": 16, "spacing_from_the_partners_first_layer_A": 2.46}], "pairs_across_the_interface": {"Al-C": {"shortest_A": 3.12}, "Al-Si": {"shortest_A": 2.53, "within_2.78_A": {"pairs_per_nm2": 7.8, "mean_A": 2.61}}, "Sc-C": {"shortest_A": 3.06}, "Sc-Si": {"shortest_A": 2.69, "within_3.37_A": {"pairs_per_nm2": 6.1, "mean_A": 2.88}}}, "work_of_separation_J_m2": 2.43, "work_of_parting_one_layer_within_the_wire_J_m2": 2.27, "found_by": "learned potentials' searches over translations and the number of the wire's formula units, with the lowest forms relaxed in r²SCAN. The orientation and termination were chosen, and the interface was kept sharp."}, "doubts": ["Some of these results are doubtful; see the notes after them."], "in_the_perfect_crystal": [{"defect": "the Sc interstitial", "searched": {"PET-MAD": {"starts": 156, "forms": 12, "paths": 297}, "r²SCAN": {"forms": 9, "paths": 2, "further_tops_looked_at": 6}}, "forms": [{"form": "A", "antisites": ["Sc on Al"], "atoms_between_sites": ["Al", "Al"], "Sc_atom_farthest_off_a_site": {"neighbours_A": {"Al": [2.83, 2.94, 2.94, 2.95, 2.95, 2.96, 2.96, 2.96, 2.97], "Sc": [3.01, 3.01, 3.02, 3.02]}, "next_atom_beyond_those_A": 4.12, "Voronoi_volume_A3": 17.9, "from_the_nearest_Sc_site_A": 2.89}, "host_atoms_well_off_their_sites": 2, "over_the_lowest_form_eV": {"r²SCAN": 0.0}}, {"form": "B", "antisites": ["Sc on Al"], "atoms_between_sites": ["Al"], "Sc_atom_farthest_off_a_site": {"neighbours_A": {"Al": [2.92, 2.92, 2.92, 2.92, 2.92, 2.92, 2.92, 2.92], "Sc": [3.0, 3.01, 3.01, 3.01]}, "next_atom_beyond_those_A": 3.55, "Voronoi_volume_A3": 18.0, "from_the_nearest_Sc_site_A": 2.89}, "host_atoms_well_off_their_sites": 2, "over_the_lowest_form_eV": {"r²SCAN": 0.12}}, {"form": "C", "atoms_between_sites": ["Sc"], "Sc_atom_farthest_off_a_site": {"neighbours_A": {"Al": [2.58, 2.58, 2.58, 2.58, 2.59, 2.59]}, "next_atom_beyond_those_A": 3.45, "Voronoi_volume_A3": 16.3, "from_the_nearest_Sc_site_A": 3.54}, "host_atoms_well_off_their_sites": 1, "over_the_lowest_form_eV": {"r²SCAN": 0.26}}, {"form": "D", "antisites": ["Sc on Al"], "atoms_between_sites": ["Al", "Al"], "Sc_atom_farthest_off_a_site": {"neighbours_A": {"Al": [2.89, 2.89, 2.9, 2.9, 2.9, 2.9, 2.92, 2.93], "Sc": [2.97, 2.97, 2.98, 2.98]}, "next_atom_beyond_those_A": 3.98, "Voronoi_volume_A3": 17.7, "from_the_nearest_Sc_site_A": 2.89}, "host_atoms_well_off_their_sites": 1, "over_the_lowest_form_eV": {"r²SCAN": 0.41}}, {"form": "E", "antisites": ["Sc on Al"], "atoms_between_sites": ["Al", "Al"], "Sc_atom_farthest_off_a_site": {"neighbours_A": {"Al": [2.87, 2.87, 2.88, 2.88, 2.91, 2.91, 2.91, 2.91], "Sc": [2.97, 2.97, 3.0, 3.09]}, "next_atom_beyond_those_A": 4.05, "Voronoi_volume_A3": 17.7, "from_the_nearest_Sc_site_A": 2.87}, "host_atoms_well_off_their_sites": 1, "over_the_lowest_form_eV": {"r²SCAN": 0.45}}, {"form": "F", "antisites": ["Sc on Al"], "atoms_between_sites": ["Al", "Al"], "Sc_atom_farthest_off_a_site": {"neighbours_A": {"Al": [2.83, 2.83, 2.88, 2.88, 2.91, 2.91, 2.91, 2.91], "Sc": [2.94, 2.94, 3.01, 3.02]}, "next_atom_beyond_those_A": 3.96, "Voronoi_volume_A3": 17.5, "from_the_nearest_Sc_site_A": 2.85}, "host_atoms_well_off_their_sites": 1, "over_the_lowest_form_eV": {"r²SCAN": 0.46}}, {"form": "G", "antisites": ["Sc on Al"], "atoms_between_sites": ["Al", "Al"], "Sc_atom_farthest_off_a_site": {"neighbours_A": {"Al": [2.8, 2.86, 2.87, 2.88, 2.89, 2.91, 2.92, 2.96], "Sc": [2.95, 2.96, 3.0, 3.07]}, "next_atom_beyond_those_A": 4.02, "Voronoi_volume_A3": 17.6, "from_the_nearest_Sc_site_A": 2.86}, "host_atoms_well_off_their_sites": 2, "over_the_lowest_form_eV": {"r²SCAN": 0.47}}, {"form": "H", "antisites": ["Sc on Al"], "atoms_between_sites": ["Al", "Al"], "Sc_atom_farthest_off_a_site": {"neighbours_A": {"Al": [2.87, 2.87, 2.9, 2.9, 2.91, 2.91, 2.91, 2.91], "Sc": [2.97, 2.97, 2.97, 2.98]}, "next_atom_beyond_those_A": 4.04, "Voronoi_volume_A3": 17.6, "from_the_nearest_Sc_site_A": 2.88}, "host_atoms_well_off_their_sites": 2, "over_the_lowest_form_eV": {"r²SCAN": 0.49}}], "main_hops": [{"hop": 1, "between_forms": ["A", "F"], "atoms_that_move_A": [["Al", 1.93], ["Al", 1.92], ["Al", 1.17], ["Al", 1.14]], "Al_at_the_top": {"neighbours_A": {"Al": [2.41, 2.45, 2.49, 2.49, 2.8], "Sc": [2.63, 2.93, 2.93]}, "next_atom_beyond_those_A": 3.27, "Voronoi_volume_A3": 14.9}, "top_over_its_two_ends_eV": {"r²SCAN": [0.66, 0.2]}, "top_over_the_lowest_form_eV": {"r²SCAN": 0.66}}, {"hop": 2, "between_forms": ["A", "C"], "atoms_that_move_A": [["Al", 2.39], ["Sc", 2.14], ["Al", 1.23]], "Al_at_the_top": {"neighbours_A": {"Al": [2.5, 2.5, 2.51, 2.51, 2.57], "Sc": [2.76]}, "next_atom_beyond_those_A": 3.42, "Voronoi_volume_A3": 16.1}, "top_over_its_two_ends_eV": {"r²SCAN": [0.8, 0.54]}, "top_over_the_lowest_form_eV": {"r²SCAN": 0.8}}], "lowest_route_in_any_direction": {"hops_in_a_repeat": 4, "repeat_A": 4.09, "highest_hop": 2, "migration_barrier_eV": {"r²SCAN": 0.8, "PBEsol": 0.82, "RPBE": 0.79}}}], "at_the_interface": [{"defect": "the Sc interstitial", "searched": {"PET-MAD": {"starts": 275, "forms": 55, "paths": 1119}, "r²SCAN": {"forms": 14, "paths": 9, "further_tops_looked_at": 10}}, "forms": [{"form": "A", "antisites": ["Sc on Al"], "atoms_between_sites": ["Al", "Al"], "Sc_atom_farthest_off_a_site": {"height_A": -0.67, "neighbours_A": {"C": [2.47], "Si": [2.65, 2.75, 2.79], "Al": [2.76, 2.77, 3.06, 3.08], "Sc": [2.99, 3.09]}, "next_atom_beyond_those_A": 3.34, "Voronoi_volume_A3": 18.0, "from_the_nearest_Sc_site_A": 2.75}, "host_atoms_well_off_their_sites": 2, "over_the_lowest_form_eV": {"r²SCAN": 0.0}}, {"form": "B", "antisites": ["Sc on Al"], "atoms_between_sites": ["Al", "Al"], "Sc_atom_farthest_off_a_site": {"height_A": -0.78, "neighbours_A": {"C": [2.57], "Si": [2.69, 2.81, 2.84], "Al": [2.74, 2.96, 2.96, 3.06, 3.1, 3.31], "Sc": [3.03, 3.11, 3.3]}, "next_atom_beyond_those_A": 4.05, "Voronoi_volume_A3": 18.1, "from_the_nearest_Sc_site_A": 2.74}, "host_atoms_well_off_their_sites": 2, "over_the_lowest_form_eV": {"r²SCAN": 0.08}}, {"form": "C", "antisites": ["Sc on Al"], "atoms_between_sites": ["Al"], "Sc_atom_farthest_off_a_site": {"height_A": -0.77, "neighbours_A": {"C": [2.62], "Si": [2.69, 2.82, 2.88], "Al": [2.87, 2.96, 3.03, 3.05, 3.21, 3.32, 3.4], "Sc": [2.99, 3.06, 3.3]}, "next_atom_beyond_those_A": 4.01, "Voronoi_volume_A3": 18.6, "from_the_nearest_Sc_site_A": 2.79}, "host_atoms_well_off_their_sites": 2, "over_the_lowest_form_eV": {"r²SCAN": 0.14}}, {"form": "D", "antisites": ["Sc on Al"], "atoms_between_sites": ["Al", "Al"], "Sc_atom_farthest_off_a_site": {"height_A": -0.77, "neighbours_A": {"C": [2.56], "Si": [2.7, 2.78, 2.83], "Al": [2.8, 2.81, 2.85, 2.98, 3.16, 3.27], "Sc": [2.97, 3.04, 3.35]}, "next_atom_beyond_those_A": 4.08, "Voronoi_volume_A3": 17.5, "from_the_nearest_Sc_site_A": 2.72}, "host_atoms_well_off_their_sites": 2, "over_the_lowest_form_eV": {"r²SCAN": 0.27}}, {"form": "E", "antisites": ["Sc on Al"], "atoms_between_sites": ["Al", "Al"], "Sc_atom_farthest_off_a_site": {"height_A": -0.76, "neighbours_A": {"C": [2.56], "Si": [2.69, 2.81, 2.83], "Al": [2.72, 2.96, 2.96, 3.07, 3.12, 3.28], "Sc": [3.01, 3.02, 3.34]}, "next_atom_beyond_those_A": 4.03, "Voronoi_volume_A3": 17.9, "from_the_nearest_Sc_site_A": 2.74}, "host_atoms_well_off_their_sites": 2, "over_the_lowest_form_eV": {"r²SCAN": 0.37}}, {"form": "F", "antisites": ["Sc on Al"], "atoms_between_sites": ["Al", "Al"], "Sc_atom_farthest_off_a_site": {"height_A": -0.73, "neighbours_A": {"C": [2.54], "Si": [2.69, 2.81, 2.83], "Al": [2.74, 2.93, 2.97, 3.05, 3.08, 3.33], "Sc": [3.0, 3.02, 3.34]}, "next_atom_beyond_those_A": 4.0, "Voronoi_volume_A3": 17.9, "from_the_nearest_Sc_site_A": 2.75}, "host_atoms_well_off_their_sites": 2, "over_the_lowest_form_eV": {"r²SCAN": 0.54}}, {"form": "G", "atoms_between_sites": ["Al", "Al", "Al", "Sc"], "Sc_atom_farthest_off_a_site": {"height_A": -1.61, "neighbours_A": {"Al": [2.62, 2.62, 2.63, 2.8, 2.8, 2.8]}, "next_atom_beyond_those_A": 3.28, "Voronoi_volume_A3": 18.0, "from_the_nearest_Sc_site_A": 3.37}, "host_atoms_well_off_their_sites": 1, "over_the_lowest_form_eV": {"r²SCAN": 0.81}}, {"form": "H", "atoms_between_sites": ["Al", "Al", "Sc"], "Sc_atom_farthest_off_a_site": {"height_A": -0.49, "neighbours_A": {"C": [2.38], "Si": [2.51, 2.63, 2.86], "Al": [2.68, 2.74, 2.98], "Sc": [2.77]}, "next_atom_beyond_those_A": 3.19, "Voronoi_volume_A3": 17.0, "from_the_nearest_Sc_site_A": 2.58}, "host_atoms_well_off_their_sites": 2, "over_the_lowest_form_eV": {"r²SCAN": 0.88}}, {"form": "I", "atoms_between_sites": ["Al", "Al", "Sc"], "Sc_atom_farthest_off_a_site": {"height_A": -0.54, "neighbours_A": {"C": [2.43], "Si": [2.49, 2.74, 2.9], "Al": [2.7, 2.78, 2.91, 2.93], "Sc": [3.04]}, "next_atom_beyond_those_A": 3.2, "Voronoi_volume_A3": 17.4, "from_the_nearest_Sc_site_A": 2.89}, "host_atoms_well_off_their_sites": 2, "over_the_lowest_form_eV": {"r²SCAN": 1.08}}, {"form": "J", "atoms_between_sites": ["Al", "Sc"], "Sc_atom_farthest_off_a_site": {"height_A": -1.94, "neighbours_A": {"Al": [2.6, 2.62, 2.63, 2.69, 2.69, 2.87], "Sc": [3.0, 3.23, 3.24], "Si": [3.17]}, "next_atom_beyond_those_A": 3.77, "Voronoi_volume_A3": 17.4, "from_the_nearest_Sc_site_A": 3.04}, "host_atoms_well_off_their_sites": 2, "over_the_lowest_form_eV": {"r²SCAN": 1.32}}, {"form": "K", "atoms_between_sites": ["Al", "Al", "Sc"], "Sc_atom_farthest_off_a_site": {"height_A": -0.75, "neighbours_A": {"Si": [2.58, 2.78, 3.08], "C": [2.61], "Al": [2.72, 2.91, 2.99, 3.15], "Sc": [2.83, 3.18]}, "next_atom_beyond_those_A": 3.31, "Voronoi_volume_A3": 18.3, "from_the_nearest_Sc_site_A": 2.55}, "host_atoms_well_off_their_sites": 2, "over_the_lowest_form_eV": {"r²SCAN": 1.37}}], "main_hops": [{"hop": 1, "between_forms": ["H", "A"], "atoms_that_move_A": [["Sc", 2.86], ["Al", 2.35], ["Al", 1.83], ["Al", 0.87]], "Sc_at_the_top": {"height_A": -0.17, "neighbours_A": {"Si": [2.38, 2.45, 2.76], "C": [2.39, 2.96, 3.05], "Al": [2.62, 2.64, 2.66], "Sc": [2.96]}, "next_atom_beyond_those_A": 3.43, "Voronoi_volume_A3": 15.4}, "top_over_its_two_ends_eV": {"r²SCAN": [0.75, 1.64]}, "top_over_the_lowest_form_eV": {"r²SCAN": 1.64}}, {"hop": 2, "between_forms": ["G", "D"], "atoms_that_move_A": [["Al", 2.03], ["Sc", 1.94], ["Al", 1.78], ["Al", 1.09], ["Al", 1.0]], "Al_at_the_top": {"height_A": -0.6, "neighbours_A": {"Al": [2.35, 2.4], "Si": [2.4]}, "next_atom_beyond_those_A": 2.66, "Voronoi_volume_A3": 15.3}, "top_over_its_two_ends_eV": {"r²SCAN": [0.92, 1.46]}, "top_over_the_lowest_form_eV": {"r²SCAN": 1.73}}, {"hop": 3, "between_forms": ["K", "J"], "atoms_that_move_A": [["Al", 3.3], ["Sc", 1.86], ["Al", 0.85]], "Al_at_the_top": {"height_A": 0.53, "neighbours_A": {"C": [1.89], "Si": [2.26, 2.38], "Sc": [2.54]}, "next_atom_beyond_those_A": 2.64, "Voronoi_volume_A3": 13.6, "Bader_charge_e": 1.24}, "top_over_its_two_ends_eV": {"r²SCAN": [0.54, 0.59]}, "top_over_the_lowest_form_eV": {"r²SCAN": 1.91}}, {"hop": 4, "between_forms": ["H", "I"], "atoms_that_move_A": [["Sc", 2.9], ["Al", 2.2], ["Al", 2.11], ["Al", 1.29], ["Al", 0.91]], "Sc_at_the_top": {"height_A": -0.32, "neighbours_A": {"C": [2.26], "Si": [2.38, 2.61, 2.8], "Al": [2.54, 2.57, 2.87], "Sc": [2.66]}, "next_atom_beyond_those_A": 3.46, "Voronoi_volume_A3": 15.7}, "top_over_its_two_ends_eV": {"r²SCAN": [1.04, 0.85]}, "top_over_the_lowest_form_eV": {"r²SCAN": 1.92}}], "lowest_route_along_[10-1]": {"hops_in_a_repeat": 12, "repeat_A": {"[10-1]": 5.78, "[-12-1]": 10.01}, "highest_hop": 4, "migration_barrier_eV": {"r²SCAN": 1.92, "PBEsol": 1.76, "RPBE": 1.76}}, "lowest_route_along_[-12-1]": {"hops_in_a_repeat": 12, "repeat_A": {"[10-1]": 5.78, "[-12-1]": 10.01}, "highest_hop": 4, "migration_barrier_eV": {"r²SCAN": 1.92, "PBEsol": 1.76, "RPBE": 1.76}}}], "result": {"in the perfect crystal": {"migration_barrier_eV": {"r²SCAN": 0.8, "PBEsol": 0.82, "RPBE": 0.79}}, "along [10-1]": {"migration_barrier_eV": {"r²SCAN": 1.92, "PBEsol": 1.76, "RPBE": 1.76}}, "along [-12-1]": {"migration_barrier_eV": {"r²SCAN": 1.92, "PBEsol": 1.76, "RPBE": 1.76}}, "segregation_energy_eV_negative_if_bound": {"r²SCAN": -2.45, "PBEsol": -2.36, "RPBE": -2.16}, "easiest_top_over_the_lowest_state_in_the_perfect_crystal_eV": {"r²SCAN": -0.52, "PBEsol": -0.6, "RPBE": -0.39}, "easiest_direction_less_the_perfect_crystal_eV": {"r²SCAN": 1.12, "PBEsol": 0.94, "RPBE": 0.98}, "agreement": "The methods agree on the sign. In r²SCAN, PBEsol and RPBE the migration barrier is higher along the interface. They span 0.18 eV, or 16% of the largest.", "with_the_segregation_energy_counted": {"about": "That difference plus the segregation energy is the change in the activation energy of the flux that this defect carries, while it's dilute and in equilibrium with the perfect crystal. A strongly bound one soon fills its sites, and then gains less. Another defect may carry more.", "easiest_direction_less_the_perfect_crystal_eV": {"r²SCAN": -1.32, "PBEsol": -1.41, "RPBE": -1.18}, "agreement": "The methods agree on the sign. In r²SCAN, PBEsol and RPBE that flux has a lower activation energy along the interface. They span 0.23 eV, or 16% of the largest."}, "log10_rates": {"about": "The common logarithm of (kT/h) exp(−E/kT), per second, with that migration barrier as E. The prefactor is assumed, and entropies and correlation are left out, so it may be off by a few powers of ten. It's for a defect that is already there.", "at_100_C": {"easiest direction": {"r²SCAN": -13.0, "PBEsol": -10.9, "RPBE": -10.9, "spread": 2.1}, "perfect crystal": {"r²SCAN": 2.1, "PBEsol": 1.8, "RPBE": 2.2, "spread": 0.4}}, "at_400_C": {"easiest direction": {"r²SCAN": -1.2, "PBEsol": -0.0, "RPBE": -0.0, "spread": 1.2}, "perfect crystal": {"r²SCAN": 7.2, "PBEsol": 7.0, "RPBE": 7.2, "spread": 0.2}}}}, "structures": {"of": "the Sc interstitial, at the interface, relaxed in r²SCAN", "cell_A": [[11.5584, 0.0, 0.0], [-5.7792, 10.0099, 0.0], [-5.7792, 3.3366, 24.418]], "interface_at_z_A": 12.21, "symbols": "Al Al Al Al Al Al Al Al Al Al Al Al Si Si Si Si Si Si Si Si Si Si Si Si Si C C C C C C C C C C C C C Sc Sc Sc Sc Al Al Al Al Al Al Al Al Al Al Al Al Al Al Al Al Al Al Al Al Al Al Al Al Al Al Al Al Al Al Al Al Al Al Al Al Al Al Al Al Al Al Al Al Al Al Al Al Al Al Al Al Al Al Al Al Al Al Al Al Si Si Si Si Si Si Si Si Si Si Si Si Si C C C C C C C C C C C C C Si Si Si Si Si Si Si Si Si Si Si Si Si C C C C C C C C C C C C C Si Si Si Si Si Si Si Si Si Si Si Si Si C C C C C C C C C C C C C Sc Sc Sc Sc Sc Sc Sc Sc Sc Sc Sc Sc Sc Sc Sc Sc Sc Sc Sc Sc Sc", "lowest_form_A": [[-3.39, 6.32, 23.55], [-2.06, 3.92, 23.54], [-6.55, 6.26, 23.64], [-6.66, 11.36, 23.54], [-5.06, 8.69, 23.52], [-9.47, 11.63, 23.54], [2.31, 6.57, 23.64], [3.39, 4.07, 23.64], [-0.54, 6.64, 23.52], [-1.02, 11.58, 23.52], [0.68, 9.27, 23.55], [-3.91, 11.32, 23.55], [-7.99, 12.31, 20.99], [-5.74, 10.02, 20.95], [0.93, 3.04, 20.95], [-3.55, 7.73, 20.94], [-2.61, 10.75, 20.94], [4.05, 3.82, 20.98], [-1.35, 5.39, 20.95], [-0.47, 8.43, 20.94], [0.47, 11.5, 20.95], [-4.42, 4.65, 20.95], [1.76, 6.13, 20.98], [2.64, 9.21, 20.95], [-6.66, 6.95, 20.98], [-0.91, 3.6, 21.64], [-4.39, 11.3, 21.52], [2.26, 4.31, 21.63], [-2.21, 8.97, 21.46], [-1.26, 12.03, 21.52], [-6.19, 5.16, 21.63], [-0.03, 6.62, 21.52], [0.9, 9.69, 21.52], [-9.76, 12.78, 21.64], [-3.14, 5.92, 21.52], [3.08, 7.43, 21.63], [-7.51, 10.53, 21.64], [-5.33, 8.26, 21.52], [-5.18, 3.93, 23.54], [-7.92, 8.92, 23.54], [0.69, 4.05, 23.54], [-2.21, 8.97, 23.66], [5.04, 1.47, 1.44], [0.63, 8.97, 1.44], [2.15, 1.4, 1.45], [2.1, 6.41, 1.5], [3.63, 3.95, 1.5], [-0.75, 6.42, 1.43], [-0.74, 1.41, 1.51], [-5.12, 8.97, 1.43], [7.86, 1.46, 1.51], [-3.61, 6.5, 1.44], [-2.17, 3.99, 1.5], [5.0, 6.5, 1.5], [2.12, 9.79, 3.81], [3.57, 7.26, 3.84], [-0.75, 9.79, 3.83], [5.01, 4.8, 3.85], [6.47, 2.3, 3.84], [2.16, 4.77, 3.85], [-3.65, 9.79, 3.83], [-2.2, 7.28, 3.83], [5.02, 9.79, 3.82], [-0.75, 4.76, 3.81], [0.7, 2.26, 3.83], [7.94, 4.79, 3.8], [5.02, 8.15, 6.11], [6.5, 5.54, 6.08], [2.16, 8.14, 6.1], [7.92, 3.08, 6.16], [3.6, 10.59, 6.16], [5.03, 3.08, 6.2], [-0.73, 8.08, 6.2], [0.65, 5.54, 6.1], [-3.66, 8.09, 6.2], [2.15, 3.09, 6.21], [-2.19, 10.6, 6.19], [-0.74, 3.09, 6.17], [-3.58, 6.41, 8.61], [-2.21, 3.93, 8.49], [5.44, 6.61, 8.23], [-0.72, 1.42, 8.5], [-5.04, 9.01, 8.61], [7.96, 1.39, 8.48], [1.71, 6.63, 8.23], [3.59, 3.67, 8.59], [-0.86, 6.42, 8.6], [5.07, 1.38, 8.59], [0.68, 8.99, 8.61], [2.16, 1.41, 8.63], [-0.87, 4.81, 10.95], [0.7, 2.21, 10.95], [-3.68, 4.68, 10.99], [-3.61, 9.75, 10.97], [-2.32, 7.22, 10.95], [-6.42, 9.88, 10.96], [5.18, 4.53, 11.13], [6.6, 2.1, 10.93], [3.57, 5.99, 9.69], [2.23, 9.8, 10.97], [3.5, 7.63, 11.63], [-0.67, 9.6, 10.96], [-3.51, 7.66, 13.43], [-1.27, 5.38, 13.45], [-0.44, 8.53, 13.43], [0.85, 3.02, 13.46], [1.76, 6.27, 13.48], [2.67, 9.31, 13.51], [-2.74, 10.71, 13.43], [4.03, 3.84, 13.46], [4.96, 6.9, 13.51], [-5.82, 9.97, 13.47], [0.45, 11.59, 13.44], [-4.39, 4.6, 13.46], [-2.21, 2.31, 13.4], [-2.22, 8.97, 14.07], [-0.01, 6.73, 14.08], [0.88, 9.79, 14.07], [2.22, 4.39, 14.0], [3.14, 7.47, 14.11], [-7.55, 10.53, 14.13], [4.41, 2.03, 14.01], [5.36, 5.11, 14.1], [-5.3, 8.19, 14.08], [-4.48, 11.25, 14.09], [7.56, 2.82, 14.1], [-3.06, 5.89, 14.08], [-0.87, 3.59, 14.11], [-3.09, 5.89, 15.97], [-0.88, 3.59, 15.98], [0.0, 6.7, 15.98], [-4.46, 11.28, 15.97], [2.22, 4.38, 15.93], [3.14, 7.45, 16.0], [-2.22, 8.97, 15.96], [-1.35, 12.05, 15.94], [5.35, 5.11, 15.99], [-5.31, 8.2, 15.98], [0.9, 9.77, 15.97], [-3.99, 2.81, 15.97], [-7.54, 10.53, 16.0], [-1.77, 7.18, 16.57], [0.46, 4.89, 16.56], [1.35, 7.97, 16.57], [2.66, 2.58, 16.54], [3.56, 5.64, 16.57], [-7.08, 8.72, 16.59], [-0.89, 10.26, 16.55], [5.77, 3.31, 16.57], [-4.88, 6.4, 16.57], [-3.99, 9.49, 16.57], [2.24, 11.03, 16.59], [-2.66, 4.09, 16.58], [-6.22, 11.81, 16.59], [-2.66, 4.09, 18.47], [-6.22, 11.81, 18.47], [0.45, 4.88, 18.46], [-3.98, 9.5, 18.46], [2.68, 2.57, 18.45], [3.56, 5.64, 18.47], [-1.78, 7.18, 18.46], [-0.88, 10.25, 18.45], [5.78, 3.31, 18.46], [-4.88, 6.41, 18.47], [1.35, 7.95, 18.47], [2.24, 11.03, 18.47], [-7.08, 8.72, 18.48], [-1.34, 5.37, 19.05], [0.89, 3.09, 19.07], [1.79, 6.15, 19.08], [-2.65, 10.79, 19.03], [4.01, 3.84, 19.08], [-6.66, 6.92, 19.08], [-0.43, 8.45, 19.04], [0.47, 11.52, 19.06], [-4.45, 4.59, 19.07], [-3.56, 7.69, 19.04], [2.7, 9.23, 19.07], [-7.99, 12.31, 19.09], [-5.76, 10.02, 19.06], [-2.2, 8.96, 1.48], [0.74, 3.87, 1.45], [3.48, 8.96, 1.45], [6.51, 4.04, 1.45], [0.67, 7.28, 3.77], [3.59, 2.26, 3.81], [6.48, 7.3, 3.77], [9.36, 2.28, 3.8], [3.58, 5.6, 6.32], [0.69, 10.6, 6.2], [-2.21, 5.6, 6.18], [-5.05, 10.61, 6.2], [6.48, 3.9, 8.55], [3.62, 8.83, 8.6], [0.68, 3.97, 8.57], [-2.19, 8.94, 8.55], [-2.17, 2.26, 10.7], [-5.25, 7.23, 10.88], [3.78, 2.05, 11.08], [0.74, 7.18, 10.88], [2.12, 4.51, 11.53]], "top_of_the_easiest_route_A": [[-3.39, 6.32, 23.55], [-2.06, 3.92, 23.54], [-6.55, 6.26, 23.64], [-6.66, 11.36, 23.54], [-5.06, 8.69, 23.52], [-9.47, 11.63, 23.54], [2.31, 6.57, 23.64], [3.39, 4.07, 23.64], [-0.54, 6.64, 23.52], [-1.02, 11.58, 23.52], [0.68, 9.27, 23.55], [-3.91, 11.32, 23.55], [-7.99, 12.31, 20.99], [-5.74, 10.02, 20.95], [0.93, 3.04, 20.95], [-3.55, 7.73, 20.94], [-2.61, 10.75, 20.94], [4.05, 3.82, 20.98], [-1.35, 5.39, 20.95], [-0.47, 8.43, 20.94], [0.47, 11.5, 20.95], [-4.42, 4.65, 20.95], [1.76, 6.13, 20.98], [2.64, 9.21, 20.95], [-6.66, 6.95, 20.98], [-0.91, 3.6, 21.64], [-4.39, 11.3, 21.52], [2.26, 4.31, 21.63], [-2.21, 8.97, 21.46], [-1.26, 12.03, 21.52], [-6.19, 5.16, 21.63], [-0.03, 6.62, 21.52], [0.9, 9.69, 21.52], [-9.76, 12.78, 21.64], [-3.14, 5.92, 21.52], [3.08, 7.43, 21.63], [-7.51, 10.53, 21.64], [-5.33, 8.26, 21.52], [-5.18, 3.93, 23.54], [-7.92, 8.92, 23.54], [0.69, 4.05, 23.54], [-2.21, 8.97, 23.66], [5.07, 1.45, 1.44], [0.66, 8.95, 1.44], [2.18, 1.38, 1.43], [2.13, 6.39, 1.51], [3.65, 3.93, 1.5], [-0.72, 6.41, 1.42], [-0.71, 1.38, 1.5], [-5.1, 8.95, 1.42], [7.88, 1.44, 1.5], [-3.59, 6.48, 1.43], [-2.15, 3.97, 1.5], [5.02, 6.48, 1.5], [2.17, 9.74, 3.81], [3.61, 7.24, 3.84], [-0.7, 9.74, 3.82], [5.07, 4.75, 3.82], [6.52, 2.24, 3.82], [2.19, 4.73, 3.84], [-3.6, 9.76, 3.79], [-2.14, 7.23, 3.8], [5.06, 9.74, 3.82], [-0.69, 4.73, 3.81], [0.76, 2.22, 3.79], [7.98, 4.75, 3.8], [5.13, 8.04, 6.18], [6.52, 5.51, 6.12], [2.22, 8.03, 6.18], [7.98, 3.02, 6.11], [3.68, 10.53, 6.12], [5.11, 3.04, 6.19], [-0.66, 8.03, 6.18], [0.77, 5.55, 6.19], [-3.54, 8.1, 6.08], [2.24, 3.05, 6.19], [-2.11, 10.56, 6.16], [-0.62, 3.04, 6.08], [-3.75, 6.55, 8.24], [-2.04, 3.68, 8.27], [5.1, 6.32, 8.59], [-0.58, 1.34, 8.43], [-4.97, 8.93, 8.55], [8.08, 1.28, 8.37], [2.22, 6.36, 8.57], [3.71, 3.84, 8.63], [-0.74, 6.31, 8.62], [5.06, 1.32, 8.49], [0.8, 8.82, 8.61], [2.28, 1.4, 8.61], [-0.68, 4.6, 11.06], [0.87, 2.34, 11.01], [-3.07, 5.11, 10.14], [-3.49, 9.79, 10.95], [-2.11, 7.28, 11.04], [-6.25, 9.77, 10.93], [5.23, 4.68, 10.99], [6.61, 1.48, 10.65], [2.34, 4.7, 11.0], [2.48, 9.47, 11.0], [3.8, 7.08, 10.95], [-0.68, 9.48, 10.94], [-3.53, 7.72, 13.42], [-1.31, 5.39, 13.46], [-0.46, 8.53, 13.44], [0.87, 3.07, 13.46], [1.78, 6.17, 13.45], [2.62, 9.28, 13.47], [-2.76, 10.75, 13.42], [3.96, 3.92, 13.44], [4.83, 6.99, 13.46], [-5.84, 10.01, 13.46], [0.41, 11.59, 13.39], [-4.6, 4.85, 13.67], [-2.16, 2.31, 13.47], [-2.23, 9.0, 14.07], [-0.01, 6.71, 14.06], [0.86, 9.81, 14.07], [2.2, 4.38, 14.09], [3.07, 7.48, 14.1], [-7.58, 10.53, 14.12], [4.38, 2.08, 13.97], [5.2, 5.23, 14.18], [-5.35, 8.22, 14.06], [-4.5, 11.28, 14.08], [7.51, 2.91, 14.09], [-3.1, 5.96, 14.12], [-0.88, 3.61, 14.14], [-3.11, 5.92, 16.0], [-0.9, 3.61, 16.0], [-0.0, 6.7, 15.97], [-4.47, 11.3, 15.97], [2.2, 4.38, 15.98], [3.1, 7.46, 15.99], [-2.23, 9.0, 15.96], [-1.37, 12.08, 15.93], [5.27, 5.17, 16.04], [-5.34, 8.22, 15.97], [0.87, 9.79, 15.96], [-4.03, 2.85, 15.96], [-7.57, 10.54, 15.99], [-1.78, 7.21, 16.57], [0.43, 4.91, 16.58], [1.33, 7.99, 16.57], [2.65, 2.58, 16.56], [3.51, 5.67, 16.62], [-7.12, 8.74, 16.58], [-0.91, 10.29, 16.54], [5.74, 3.34, 16.56], [-4.91, 6.42, 16.58], [-4.01, 9.5, 16.56], [2.21, 11.06, 16.57], [-2.68, 4.12, 16.58], [-6.24, 11.82, 16.59], [-2.68, 4.1, 18.47], [-6.23, 11.81, 18.47], [0.43, 4.89, 18.47], [-4.0, 9.5, 18.45], [2.67, 2.57, 18.46], [3.54, 5.65, 18.5], [-1.78, 7.19, 18.46], [-0.89, 10.27, 18.44], [5.77, 3.32, 18.46], [-4.9, 6.42, 18.48], [1.33, 7.96, 18.47], [2.23, 11.04, 18.46], [-7.1, 8.73, 18.47], [-1.36, 5.38, 19.06], [0.88, 3.1, 19.07], [1.77, 6.16, 19.09], [-2.66, 10.79, 19.04], [4.0, 3.85, 19.08], [-6.68, 6.93, 19.09], [-0.44, 8.47, 19.04], [0.46, 11.54, 19.05], [-4.46, 4.6, 19.07], [-3.57, 7.7, 19.04], [2.69, 9.24, 19.07], [-8.0, 12.32, 19.09], [-5.77, 10.03, 19.06], [-2.18, 8.94, 1.47], [0.76, 3.85, 1.44], [3.5, 8.94, 1.45], [6.54, 4.01, 1.45], [0.72, 7.24, 3.79], [3.64, 2.23, 3.79], [6.52, 7.26, 3.77], [9.41, 2.23, 3.76], [3.65, 5.54, 6.23], [0.76, 10.51, 6.18], [-2.12, 5.55, 6.15], [-4.97, 10.56, 6.17], [6.62, 3.78, 8.56], [3.74, 8.84, 8.55], [0.79, 3.88, 8.55], [-2.12, 8.85, 8.51], [-2.02, 2.08, 10.6], [-4.9, 7.18, 10.86], [3.91, 2.18, 11.07], [0.8, 7.06, 10.96], [7.65, 3.43, 11.89]]}, "notes_on_the_results": {"doubts": ["For the Sc interstitial, at the interface: its lowest form has an atom on another element's site, and might come apart.", "For the Sc interstitial, at the interface: its route along [10-1] passes a form with an atom on another element's site, and such routes weren't sought systematically.", "For the Sc interstitial, at the interface: its route along [-12-1] passes a form with an atom on another element's site, and such routes weren't sought systematically.", "For the Sc interstitial, at the interface: its highest hop along [10-1] moves 5 atoms at once, by 9.4 Å in all, in a cell only 11.6 Å wide, so its barrier may depend on that width.", "For the Sc interstitial, at the interface: its highest hop along [-12-1] moves 5 atoms at once, by 9.4 Å in all, in a cell only 11.6 Å wide, so its barrier may depend on that width.", "For the Sc interstitial, in the perfect crystal: its lowest form has an atom on another element's site, and might come apart.", "For the Sc interstitial, in the perfect crystal: its route in any direction passes a form with an atom on another element's site, and such routes weren't sought systematically."]}, "run_times": ["search for forms and paths on the learned potential PET-MAD (201 atoms): 8,979 s on 16 vCPUs (Intel Xeon).", "r²SCAN relaxations of forms, paths and saddles in the DFT code, 37 runs (109 to 201 atoms): 101 to 5,134 s each on 8 vCPUs (AMD EPYC, Intel Xeon).", "search for forms and paths on the learned potential PET-MAD, 13 runs (109 to 201 atoms): 3 to 5,152 s each on 8 vCPUs (AMD EPYC, Intel Xeon).", "r²SCAN single point, with a search for lower electronic states, in the DFT code, 5 runs (201 atoms): 329 to 758 s each on 16 vCPUs (AMD EPYC, Intel Xeon).", "r²SCAN single point, with a search for lower electronic states, in the DFT code, 10 runs (201 atoms): 34 to 42 s each on one H100.", "PBEsol stresses of the perfect crystal, for its lattice, in the DFT code (4 atoms): 5 s on 16 vCPUs (AMD EPYC).", "PBEsol single point, with a search for lower electronic states, in the DFT code, 3 runs (201 atoms): 25 to 29 s each on one H100.", "RPBE stresses of the perfect crystal, for its lattice, in the DFT code (4 atoms): 5 s on 16 vCPUs (AMD EPYC).", "RPBE single point, with a search for lower electronic states, in the DFT code (201 atoms): 29 s on one H100.", "RPBE single point, with a search for lower electronic states, in the DFT code, 2 runs (201 atoms): 282 to 510 s each on 16 vCPUs (AMD EPYC, Intel Xeon).", "r²SCAN single point, with a search for lower electronic states, in the DFT code (200 atoms): 32 s on one H200.", "PBEsol single point, with a search for lower electronic states, in the DFT code (200 atoms): 20 s on one H200.", "RPBE single point, with a search for lower electronic states, in the DFT code (200 atoms): 20 s on one H200.", "r²SCAN single point, with a search for lower electronic states, in the DFT code, 11 runs (108 to 109 atoms): 221 to 1,793 s each on 8 vCPUs (AMD EPYC, Intel Xeon).", "PBEsol single point, with a search for lower electronic states, in the DFT code, 3 runs (108 to 109 atoms): 119 to 272 s each on 8 vCPUs (AMD EPYC, Intel Xeon).", "RPBE single point, with a search for lower electronic states, in the DFT code, 3 runs (108 to 109 atoms): 113 to 398 s each on 8 vCPUs (AMD EPYC, Intel Xeon)."]}